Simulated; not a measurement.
{"reaction": "InF3 + HCl → InClF2 + HF", "what": "Protolysis in the gas: the Cl of HCl takes the place of F on In, and that leaves with its H.", "about": "One reaction of two uncharged molecules in the gas. The first is a precursor for atomic layer or chemical vapour deposition, a fragment of one or the product of its earlier exchanges, and the other a co-reactant, etchant, by-product or radical that it may meet. Such reactions run where doses overlap, and are only analogues of those on a surface. The reaction was listed by rule, so the same pair may react faster in another way, and its molecules may never have been made. Each is taken as a monomer, though some, such as BH3 and many of Al's, dimerise. Formulas show which atoms are joined, and no multiple bonds.", "method": {"program": "PySCF 2.15.1, in Gaussian basis sets with density fitting. Elements beyond Kr have scalar-relativistic core potentials, and lighter ones no relativity.", "search": "The learned potential OrbMol-v2 searched each molecule's shapes, conformers and spins. It sought the path from random guesses with the bonds half made, and by drawing the free molecules together, and followed each saddle down on both sides. Isomers of one complex are taken to interconvert freely.", "structures": "The lowest few forms of each molecule and the lowest path's saddles were relaxed in ωB97X-D3(BJ), in def2-TZVP with def2-SVP on C and H. So were that path's intermediates, and the reactants' complex and the deepest one where the potential binds them by over 34 kJ/mol, in one whole spin. That functional also gave the harmonic vibrations (by finite differences), the dipoles, the Mayer bond orders and the Hirshfeld charges, whose free atoms are spherical, spin-restricted Hartree–Fock ones.", "energies": "Single points on those structures in def2-TZVPD, with no counterpoise correction. ωB97M-V is the main method, and each molecule has the spin that is lowest in it. Open shells are unrestricted, and so is a singlet saddle, pair's complex or molecule with a partly filled d shell, where ωB97X-D3(BJ) finds that lower. Those states were tested for stability only in that functional, from which the others start. The d⁰ molecules of Cr, Ru and Os were tested too, unless a doubt says otherwise, but are taken as open shells only where all four functionals prefer that by 8 kJ/mol or more, since exact exchange favours it. Other singlet molecules are restricted and untested. r²SCAN has no exact exchange, and usually puts barriers too low. Spin–orbit coupling is left out, but for the levels of free O, OH and halogen atoms, which are from separate first-order PBE0 runs in our DFT code.", "CCSD(T)": "On restricted Hartree–Fock orbitals with a frozen core, in def2-TZVPP, plus MP2's change on going to def2-QZVPP. It isn't extrapolated to a complete basis. Transition metals' outer s and p shells, and the d shells of Ga to Br and In to I, are correlated in these valence bases with no counterpoise correction, which overbinds their saddles and complexes (by up to 26 kJ/mol, or 39%, in a few tests in MP2).", "thermal_terms": "Ideal gases at 1 bar, of rigid rotors with unscaled harmonic vibrations, each in one conformer. The entropy of modes under about 100 cm⁻¹ is damped by Grimme's formula. All the methods share these terms.", "rates": "Transition-state theory from the free reactants over each saddle, with Eckart's tunnelling. That is in series with their meeting, as hard spheres 5 Å across, and with the products' parting, by detailed balance with such a meeting (or for a single product, with its falling apart at kT/h). They're forward rates, in the limit of high pressure, with any complex in a steady state. An error of 10 kJ/mol changes one eightfold at 300 °C. The shared entropies' error can be tenfold too, and isn't in the spread."}, "known_errors": ["Against measurements on small molecules, ωB97M-V missed three of our five marks. Its reaction enthalpies are off by 7 kJ/mol on average (8%) in 27 cases with no transition metal, which passed, and by 20 (24%) in 14 with one, which missed. Its 16 rates of abstraction are off threefold on average, which passed. Its 12 other rates are off twentyfold, and their changes between like cases by 106%, which missed. The worst are its only two of transition metals: Ti(NMe2)4 with NH3 is ten million times too slow, for no known reason, and Fe(CO)4 with H2, which changes spin, 20,000 times too fast. Its 20 activation energies are off by 7 kJ/mol (42%), which missed. In that order CCSD(T), which lacks that Ti case, is off by 6%, 16%, elevenfold, eightfold and 21%. Four more cases have no calculated rate. Nearly all the rates are of silanes and germanes, and none is of Mo, W, Ru, Rh or Ir, nor of an exchange between centres, a silylation, an addition to an oxo or a transfer of O.", "In 47 random cases with a rate, most of them small, a separate search from other random starts gave one over ten times higher in 1 (2%), by 300,000 times, and over ten times lower in 2.", "DFT refines only the potential's lowest saddle for a stage, unless that fails. "], "molecules": {"InF3": {"spin": "singlet", "reacting_bonds": ["In–F 1.92 Å, order 0.91"], "charges_e": ["In +0.99"], "dipole_D": 0.01, "symmetry_number": 6}, "HCl": {"spin": "singlet", "reacting_bonds": ["H–Cl 1.28 Å, order 0.99"], "dipole_D": 1.26, "symmetry_number": 1}, "InClF2": {"spin": "singlet", "reacting_bonds": ["In–Cl 2.27 Å, order 1.09"], "charges_e": ["In +0.87"], "dipole_D": 1.14, "symmetry_number": 2}, "HF": {"spin": "singlet", "reacting_bonds": ["H–F 0.93 Å, order 0.97"], "dipole_D": 1.9, "symmetry_number": 1}}, "reaction_enthalpy_at_298_K_kJ_mol": {"ωB97M-V": -59.2, "PW6B95-D3(BJ)": -61.8, "PBE0-D3(BJ)": -64.3, "r²SCAN-D4": -56.7, "CCSD(T)": -61.6, "range": "7.6 kJ/mol, 13% of their mean size", "signs": "agree"}, "of_which_zero_point_kJ_mol": 5.0, "reaction_entropy_at_298_K_J_mol_K": 5.1, "ωB97M-V_reaction_free_energy_at_1_bar_kJ_mol": {"100 °C": -61.1, "200 °C": -61.6, "300 °C": -62.0, "400 °C": -62.5}, "paths": [{"whole_spin": "singlet", "tries": 64, "path": "The lowest found. A lower one may exist.", "stages": [{"no_barrier": "On the potential the free reactants can fall together into the products' complex with no barrier. ωB97X-D3(BJ) single points at 20 places on that approach, from +0 to -121 kJ/mol over those molecules in their lowest spins, show none over 4 kJ/mol, though one between two of them wouldn't show, and that functional and basis tend to bind more than ωB97M-V does."}], "lowest_complexes_found": [{"what": "the products' complex", "enthalpy_over_the_free_reactants_at_298_K_kJ_mol": {"ωB97M-V": -118.1, "PW6B95-D3(BJ)": -116.4, "PBE0-D3(BJ)": -120.4, "r²SCAN-D4": -122.1, "range": "5.7 kJ/mol, 5% of their mean size", "signs": "agree"}, "entropy_at_298_K_J_mol_K": -118.5, "parting": ["In–F 2.30 Å, order 0.28", "H–Cl 3.92 Å, order 0.00"], "forming": ["In–Cl 2.27 Å, order 1.09", "H–F 0.98 Å, order 0.79"], "other_bonds_between_the_two": ["F–H 1.56 Å, order 0.15"], "charge_on_the_first_reactants_atoms_e": 0.02}, {"what": "the reactants' complex", "enthalpy_over_the_free_reactants_at_298_K_kJ_mol": {"ωB97M-V": -48.8, "PW6B95-D3(BJ)": -46.7, "PBE0-D3(BJ)": -48.3, "r²SCAN-D4": -53.5, "range": "6.8 kJ/mol, 14% of their mean size", "signs": "agree"}, "entropy_at_298_K_J_mol_K": -113.7, "parting": ["In–F 1.96 Å, order 0.77", "H–Cl 1.30 Å, order 0.91"], "forming": ["In–Cl 2.67 Å, order 0.35", "H–F 2.10 Å, order 0.03"], "charge_on_the_first_reactants_atoms_e": -0.22}]}], "rates": {"no_saddle": "The methods enter only by the reaction's free energy, so their agreement says nothing of the rate's error.", "°C": [100, 200, 300, 400], "log10_rate_constant_cm3_per_molecule_and_s": {"hard spheres": [-9.4, -9.3, -9.3, -9.3]}, "ωB97M-V_log10_chance_per_collision": [0.0, 0.0, 0.0, 0.0], "ωB97M-V_limited_at_300_°C_by": "the reactants' meeting, so this is only a ceiling, and the need to line up can make the real rate far lower"}, "run_times": ["search over shapes, conformers and spins, with the learned potential OrbMol-v2, 4 runs (2 to 4 atoms): 10 to 21 s each on 4 vCPUs (AMD EPYC).", "ωB97X-D3(BJ) relaxations and vibrations, and single points in four functionals, in PySCF, 4 runs (2 to 4 atoms): 8 to 86 s each on 4 vCPUs (AMD EPYC).", "search for a reaction's path, with the learned potential OrbMol-v2 (6 atoms): 144 s on 16 vCPUs (AMD EPYC).", "ωB97X-D3(BJ) single points along a path, in PySCF (6 atoms): 74 s on 8 vCPUs (AMD EPYC).", "ωB97X-D3(BJ) relaxation of a complex, its vibrations, and single points in four functionals, in PySCF, 2 runs (6 atoms): 146 to 182 s each on 8 vCPUs (AMD EPYC, Intel Xeon).", "CCSD(T) in a triple-zeta basis, and MP2 in that and a quadruple-zeta one, in PySCF, 3 runs (2 to 4 atoms): 4 to 72 s each on 4 vCPUs (AMD EPYC).", "CCSD(T) in a triple-zeta basis, and MP2 in that and a quadruple-zeta one, in PySCF (4 atoms): 62 s on 8 vCPUs (AMD EPYC)."]}